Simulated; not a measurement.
{"property": "migration barrier, by several methods", "host": "Si", "host_structure": "diamond-cubic", "defect": "interstitial Li", "charge": 1, "unpaired_electrons": 0, "definition": "The highest point of the lowest path that was found on which the guest can travel without end in at least one direction, counted from the defect's lowest form (a form is a relaxed local minimum), at a fixed charge and spin. As for diffusion in equilibrium, the path needn't pass through that form, though a guest that starts there has to get out of it first. The guest may take a host atom's site while that atom stays beside it (within 3.3 Å for the lowest form, unless the path has a lower one, and about 4.7 Å on the way, or 0.3 Å more in the larger cell). It leaves out the energy to form the defect, and any trapping at others. That path is r²SCAN's, for travel in all three dimensions. Only this charge was tried. It needn't be the stable one at a given Fermi level.", "in_every_method": "The structures are r²SCAN's, in fixed supercells on the host's r²SCAN lattice, and the other methods' values are at those. A method shares the doubts of those that it builds on. There is no zero-point, thermal or spin–orbit term, and the two functionals have no added dispersion term. The values are for supercells with no spin polarisation, and a state with opposite moments on two parts of the defect can be lower. A charged cell has a uniform background, and no correction, which would nearly cancel in a barrier.", "check_against_measurements": "The measured barriers were of guests and vacancies, mostly in silicon, all under 2.1 eV, and none of a halogen. RPA+ and CCSD(T) came no nearer than r²SCAN. The search can miss a lower form or path, which no later method would mend, and a measured barrier can include trapping or be along a harder direction.", "methods": [{"method": "r²SCAN", "program": "dft", "how": "Plane-wave PAW DFT, on the host's r²SCAN lattice, with the supercell fixed and all atoms free. Forms were relaxed from many starts and joined by climbing-image elastic bands, in r²SCAN at 420 eV, in 64 sites with 2×2×2 k-points. The search then went on from its low forms and hops in 216 sites with one mean-value k-point. In all it took 30 relaxations and 9 bands in r²SCAN. r²SCAN's barrier is from single points on the deciding structures, at 520 eV with 2×2×2 k-points. Those runs were made earlier, and aren't among the times below.", "known_error": "It missed 20 measured barriers in covalent semiconductors by 0.11 eV on average (at worst 0.75 too low).", "barrier_eV": 0.65}, {"method": "HSE06", "program": "dft", "how": "r²SCAN's value, plus the change from r²SCAN to HSE06 in self-consistent single points, in 64 sites at 520 eV with 2×2×2 k-points.", "known_error": "It missed 20 measured barriers in covalent semiconductors by 0.14 eV on average (at worst 0.76 too low).", "barrier_eV": 0.64}, {"method": "RPA+ on r²SCAN's orbitals", "program": "dft", "how": "r²SCAN's value, plus the change from r²SCAN to exact exchange with random-phase correlation and a local short-range correction, evaluated once on r²SCAN's orbitals. That is for the whole cell of 64 sites at 500 eV, without the cores' correlation, at the one k-point (½, ½, 0).", "known_error": "It missed 19 measured barriers in covalent semiconductors by 0.11 eV on average (at worst 0.78 too low). Another k-point moved its change by up to 0.24 eV in a test with a small gap, and by 0.03 or less in four others.", "barrier_eV": 0.63, "each_run_with_its_scf": ["5.4 minutes on 32 vCPUs, with 13 GiB", "14.5 minutes on 32 vCPUs, with 13 GiB"]}, {"method": "RPA+ on HSE06's orbitals", "program": "dft", "how": "HSE06's value, plus the change from HSE06 to exact exchange with random-phase correlation and a local short-range correction, evaluated once on HSE06's orbitals. That is for the whole cell of 64 sites at 500 eV, without the cores' correlation, at the one k-point (½, ½, 0).", "known_error": "It missed 20 measured barriers in covalent semiconductors by 0.11 eV on average (at worst 0.77 too low). Other k-points moved its change by up to 0.05 eV in five hops in Si and Ge.", "barrier_eV": 0.64, "each_run_with_its_scf": ["12.7 minutes on 32 vCPUs, with 17 GiB", "8.2 minutes on 32 vCPUs, with 17 GiB"]}, {"method": "CCSD(T) embedded in RPA+", "program": "dft", "how": "The value in RPA+ on HSE06's orbitals, plus the change when coupled cluster with singles, doubles and perturbative triples replaces it for 58 electrons on and around 1 Li and 10 Si, in the same cell and at the same k-point. It keeps about 8 to 11 virtual natural orbitals for each occupied one, with an MP2 correction for more. The rest of the crystal stays in RPA+.", "known_error": "It missed 20 measured barriers in covalent semiconductors by 0.11 eV on average (at worst 0.73 too low). A larger region or more virtual orbitals moved it by up to 0.03 eV in five simple closed-shell hops.", "barrier_eV": 0.66, "each_run_with_its_scf_and_rpa": ["28.8 minutes on 32 vCPUs, with 37 GiB", "61.4 minutes on 32 vCPUs, with 37 GiB"]}], "warnings_in_those_runs": {"correlation_precision": "With these settings, the correlated method runs partly below double precision."}, "structures": {"about": "r²SCAN's places in the smaller cell, in Å, of the atoms near the change, at the minimum and then at the saddle, where like atoms are paired by nearness. The saddle needn't lie beside the minimum, so the arrows needn't show a single hop, and an atom's periodic image may be nearer to the guest than the place that is shown. A star marks CCSD(T)'s region.", "unit_cell_ang": [[5.444, 0.0, 0.0], [0.0, 5.444, 0.0], [0.0, 0.0, 5.444]], "supercell_ang": [[0.0, -10.888, 0.0], [-10.888, 0.0, 0.0], [0.0, 0.0, -10.888]], "atoms": ["Li* 0.00 0.00 0.00 → 0.68 -0.68 -0.68", "Si* 2.74 0.00 0.00 → 2.80 0.04 0.04", "Si* 1.41 -1.41 1.41 → 1.40 -1.40 1.44", "Si* 0.00 -2.74 0.00 → -0.05 -2.80 0.04", "Si* 1.41 1.41 -1.41 → 1.40 1.44 -1.40", "Si* 0.00 0.00 -2.74 → -0.05 0.04 -2.80", "Si* -1.41 -1.41 -1.41 → -1.45 -1.40 -1.40", "Si* -1.41 1.41 1.41 → -1.35 1.34 1.34", "Si* 0.00 0.00 2.74 → 0.00 -0.01 2.73", "Si* -2.74 0.00 0.00 → -2.73 -0.01 -0.01", "Si* 0.00 2.74 0.00 → 0.00 2.73 -0.01"]}, "run_times": ["r²SCAN single point, in the DFT code, 2 runs (65 atoms): 15 to 17 s each on 16 vCPUs (AMD EPYC).", "HSE06 single point, in the DFT code, 2 runs (65 atoms): 61 to 66 s each on 16 vCPUs (AMD EPYC).", "RPA+ single point, in the DFT code, 4 runs (65 atoms): 324 to 871 s each on 32 vCPUs (Intel Xeon).", "CCSD(T) within RPA+ single point, in the DFT code, 2 runs (65 atoms): 1,726 to 3,686 s each on 32 vCPUs (Intel Xeon)."]}